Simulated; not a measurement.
{"material": "amorphous Si₄₄Y₃₄Mg₁₂La₁₀ oxide", "family": "silicate, aluminate and oxynitride glasses", "design": {"Al": 0, "Mg": 12, "Sr": 0, "La": 10, "Y": 34, "Sc": 0, "Ta": 0, "Ti": 0, "nitrogen": 0}, "nominal_atomic_percent": {"Si": 16.54, "Y": 12.78, "Mg": 4.51, "La": 3.76, "O": 62.41}, "method": "One small cell of this glass, which a learned potential quenched from the melt. r²SCAN in the DFT code relaxed the atoms without spin, in a cell whose volume the potential had set, and HSE06 was run on the result. A gap lies between a cell's highest filled and lowest empty levels at Γ, so tail and defect states count. The formation energy is from the elements' crystals and O₂ and N₂ molecules, with no correction. The quench is many orders of magnitude faster than any real melt's, and the glass has no hydrogen or pores, so a deposited film may be denser or lighter. This composition may crystallise or unmix when it is really melted.", "check_against_measurements": "None of these values has been checked against measurements.", "atoms_in_the_cell": {"La": 2, "Mg": 4, "O": 50, "Si": 14, "Y": 10}, "shows_crystalline_order": false, "formation_energy_ev_per_atom": -3.278, "r2scan_gap_ev": 3.961, "hse06_gap_ev": 4.991, "relaxation": {"converged": true, "steps": 7, "energy_change_ev": -0.098, "largest_force_left_ev_per_angstrom": 0.041}, "structure_from_the_learned_potential": {"cubic_cell_side_angstrom": 10.243, "positions_angstrom": {"La": [[9.496, 6.655, 3.583], [1.244, 6.876, 9.96]], "Mg": [[3.709, 3.811, 5.463], [6.366, 4.394, 8.763], [9.449, 4.435, 9.098], [2.842, 8.516, 4.052]], "O": [[4.452, 4.987, 8.72], [4.553, 2.361, 7.757], [7.804, 0.926, 7.59], [4.129, 1.465, 2.323], [7.272, 2.054, 1.96], [4.765, 7.694, 8.522], [8.048, 0.579, 10.238], [2.207, 2.646, 6.09], [8.797, 4.748, 2.507], [3.224, 7.97, 6.385], [3.112, 0.142, 4.534], [5.7, 0.088, 3.912], [8.959, 3.097, 0.163], [1.088, 0.621, 0.795], [8.01, 8.703, 8.603], [6.41, 2.625, 9.697], [7.978, 4.298, 7.764], [4.703, 2.162, 4.948], [4.852, 0.375, 9.505], [9.646, 8.579, 5.428], [5.08, 4.062, 1.947], [0.555, 2.999, 3.907], [0.025, 8.489, 0.879], [2.786, 5.204, 6.581], [1.006, 6.958, 7.324], [5.081, 9.73, 6.728], [4.464, 7.477, 3.599], [0.474, 0.825, 5.561], [10.091, 10.225, 8.689], [8.28, 8.141, 2.462], [1.156, 5.893, 1.951], [6.903, 6.203, 3.861], [3.808, 6.718, 0.483], [6.126, 8.813, 1.008], [2.612, 3.638, 2.176], [1.099, 4.454, 9.628], [7.465, 3.289, 5.319], [1.821, 6.82, 4.622], [9.939, 3.241, 6.442], [4.677, 5.116, 4.454], [9.281, 6.389, 9.282], [8.303, 0.395, 4.456], [1.999, 1.429, 8.548], [0.262, 9.852, 3.22], [6.391, 6.059, 9.893], [2.389, 8.861, 2.089], [5.717, 7.173, 6.035], [3.855, 2.702, 0.012], [8.927, 5.608, 5.762], [2.24, 9.182, 9.348]], "Si": [[0.914, 9.509, 1.76], [9.775, 10.021, 4.702], [8.46, 0.019, 8.714], [4.837, 6.344, 9.501], [8.54, 4.097, 6.246], [0.715, 2.466, 5.396], [2.16, 6.648, 6.226], [4.778, 8.164, 6.936], [3.956, 2.963, 1.638], [4.943, 1.911, 9.274], [7.71, 2.14, 0.415], [5.485, 6.561, 4.496], [4.347, 0.962, 3.883], [1.281, 0.259, 9.409]], "Y": [[9.115, 7.306, 7.204], [3.154, 0.686, 6.764], [6.682, 1.115, 5.805], [2.601, 3.677, 8.323], [0.376, 3.772, 1.82], [7.251, 10.006, 2.463], [4.111, 9.09, 0.526], [7.871, 7.593, 0.362], [3.237, 5.785, 2.594], [6.905, 4.071, 3.234]]}}, "structure_relaxed_by_dft": {"cubic_cell_side_angstrom": 10.243, "positions_angstrom": {"La": [[9.55, 6.683, 3.562], [1.243, 6.885, 9.93]], "Mg": [[3.714, 3.822, 5.47], [6.364, 4.383, 8.793], [9.463, 4.409, 9.051], [2.88, 8.523, 4.064]], "O": [[4.431, 4.974, 8.738], [4.553, 2.336, 7.75], [7.825, 0.942, 7.6], [4.157, 1.458, 2.325], [7.286, 2.057, 1.962], [4.766, 7.673, 8.507], [8.045, 0.566, 0.01], [2.215, 2.646, 6.088], [8.803, 4.766, 2.475], [3.215, 8.003, 6.374], [3.131, 0.157, 4.54], [5.71, 0.09, 3.936], [8.939, 3.104, 0.135], [1.082, 0.614, 0.807], [8.0, 8.707, 8.609], [6.4, 2.6, 9.695], [7.956, 4.308, 7.751], [4.718, 2.19, 4.923], [4.856, 0.352, 9.488], [9.638, 8.606, 5.445], [5.089, 4.063, 1.92], [0.52, 3.011, 3.93], [0.036, 8.467, 0.898], [2.767, 5.222, 6.581], [1.006, 6.977, 7.325], [5.082, 9.734, 6.741], [4.472, 7.478, 3.584], [0.487, 0.834, 5.572], [10.085, 10.22, 8.704], [8.273, 8.137, 2.451], [1.151, 5.865, 1.946], [6.897, 6.186, 3.877], [3.796, 6.733, 0.462], [6.126, 8.82, 1.024], [2.616, 3.624, 2.168], [1.097, 4.416, 9.635], [7.496, 3.291, 5.309], [1.818, 6.849, 4.62], [9.949, 3.253, 6.477], [4.64, 5.123, 4.438], [9.291, 6.374, 9.263], [8.314, 0.432, 4.471], [1.967, 1.445, 8.558], [0.248, 9.847, 3.227], [6.375, 6.053, 9.899], [2.39, 8.857, 2.103], [5.688, 7.171, 6.023], [3.851, 2.673, 0.008], [8.957, 5.603, 5.754], [2.237, 9.199, 9.338]], "Si": [[0.914, 9.499, 1.776], [9.775, 10.039, 4.715], [8.453, 0.015, 8.725], [4.832, 6.337, 9.499], [8.549, 4.108, 6.248], [0.709, 2.478, 5.41], [2.148, 6.671, 6.217], [4.77, 8.168, 6.933], [3.963, 2.952, 1.631], [4.94, 1.886, 9.27], [7.708, 2.128, 0.415], [5.47, 6.549, 4.483], [4.368, 0.974, 3.89], [1.273, 0.262, 9.421]], "Y": [[9.111, 7.298, 7.199], [3.134, 0.661, 6.777], [6.702, 1.135, 5.815], [2.565, 3.667, 8.334], [0.374, 3.762, 1.798], [7.26, 9.997, 2.469], [4.114, 9.099, 0.548], [7.863, 7.585, 0.371], [3.248, 5.77, 2.565], [6.926, 4.071, 3.227]]}}, "run_times": ["a learned potential's quench at 7 K/ps in LAMMPS, 4 melts to a run, 4 runs (399 atoms): 2,665 to 2,715 s each on 4 vCPUs (Intel Xeon).", "a learned potential's quench of 6 small cells in LAMMPS (82 atoms): 289 s on 4 vCPUs (AMD EPYC).", "r²SCAN relaxation, 6 runs (77 to 83 atoms): 35 to 70 s each on 16 vCPUs (Intel Xeon).", "r²SCAN single point, 6 runs (77 to 83 atoms): 8 to 15 s each on 16 vCPUs (AMD EPYC, Intel Xeon).", "HSE06 single point, 6 runs (77 to 83 atoms): 12 to 53 s each on 16 vCPUs (AMD EPYC, Intel Xeon)."]}